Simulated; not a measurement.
{"series": "Adsorption of the hydrides of C, N, O and F on bare hexagonal La₂O₃(0001), beyond DFT", "what_changes": "the element", "about": "These values are gathered from the members' own records, and the series may have further members that aren't given here. A pair of members is compared in the methods that have both. The methods disagree on it if two put it in opposite orders, each by more than any stated margin, and it's otherwise too close to tell if one is within that margin. Signs are counted likewise. A percentage is null where the mean size is within the margin. Agreement between methods doesn't show that they're right.", "quantities": [{"quantity": "adsorption energy, in eV", "methods_and_checks": ["Plane-wave PAW DFT, with one adsorbate in a periodic slab's cell. A learned potential proposed the poses, r²SCAN+rVV10 relaxed the best, and the other functionals took its lowest structure, which they relaxed again on metals and left as it was elsewhere, so another form may be lower in them. Each value is for the lowest structure found in which the adsorbate stays whole, counted from the clean slab and the free adsorbate, and is negative for binding. A member that reacted in every start, or in effect in its lowest structure, is missing. Reactions weren't searched for and no barrier was calculated, so a member with no remark on a lower product may be only metastable too. Members can also differ in their cell, as each one's coverage shows, and unlike surfaces in their slab's thickness and in how fully they're ended. The methods beyond DFT are single points on r²SCAN+rVV10's structures. The RPA takes the whole slab and PBEsol's orbitals, and rSE adds renormalised single excitations. A CCSD(T)-corrected value is RPA+rSE's on the slab, or failing that r²SCAN+rVV10's, plus CCSD(T)'s difference from it on a capped cluster."], "members": [{"member": "NH3", "note": "0.8 per nm²; N bonded to the surface's La at 2.71 Å; in RPA+rSE its class is unchecked against measurements", "RPA+rSE": -0.66, "RPA": -0.63, "r²SCAN+rVV10": -0.68, "rev-vdW-DF2": -0.62, "RPBE-D3": -0.56, "HSE06-D3": -0.7, "ωB97M-V": -0.69}, {"member": "H2O", "note": "0.8 per nm²; O bonded to the surface's La at 2.66 Å, hydrogen-bonded; in RPA+rSE its class is unchecked against measurements", "RPA+rSE": -0.63, "RPA": -0.57, "r²SCAN+rVV10": -0.7, "rev-vdW-DF2": -0.61, "RPBE-D3": -0.5, "HSE06-D3": -0.7, "ωB97M-V": -0.66}], "agreement": {"margin": 0.05, "all methods": {"on_each_member's_sign": {"agree": 2, "disagree": 0}, "on_each_pair's_order": {"agree": 0, "disagree": 0, "too_close_to_tell": 1}}, "RPA against RPA+rSE": {"on_each_member's_sign": {"agree": 2, "disagree": 0}, "on_each_pair's_order": {"agree": 0, "disagree": 0, "too_close_to_tell": 1}, "mean_difference": 0.045, "mean_absolute_difference_as_percent_of_the_mean_size": 7.0, "mean_absolute_difference_in_changes_between_members_as_percent_of_their_mean_size": null}, "r²SCAN+rVV10 against RPA+rSE": {"on_each_member's_sign": {"agree": 2, "disagree": 0}, "on_each_pair's_order": {"agree": 0, "disagree": 0, "too_close_to_tell": 1}, "mean_difference": -0.045, "mean_absolute_difference_as_percent_of_the_mean_size": 7.0, "mean_absolute_difference_in_changes_between_members_as_percent_of_their_mean_size": null}, "rev-vdW-DF2 against RPA+rSE": {"on_each_member's_sign": {"agree": 2, "disagree": 0}, "on_each_pair's_order": {"agree": 0, "disagree": 0, "too_close_to_tell": 1}, "mean_difference": 0.03, "mean_absolute_difference_as_percent_of_the_mean_size": 4.7, "mean_absolute_difference_in_changes_between_members_as_percent_of_their_mean_size": null}, "RPBE-D3 against RPA+rSE": {"on_each_member's_sign": {"agree": 2, "disagree": 0}, "on_each_pair's_order": {"agree": 0, "disagree": 0, "too_close_to_tell": 1}, "mean_difference": 0.115, "mean_absolute_difference_as_percent_of_the_mean_size": 17.8, "mean_absolute_difference_in_changes_between_members_as_percent_of_their_mean_size": null}, "HSE06-D3 against RPA+rSE": {"on_each_member's_sign": {"agree": 2, "disagree": 0}, "on_each_pair's_order": {"agree": 0, "disagree": 0, "too_close_to_tell": 1}, "mean_difference": -0.055, "mean_absolute_difference_as_percent_of_the_mean_size": 8.5, "mean_absolute_difference_in_changes_between_members_as_percent_of_their_mean_size": null}, "ωB97M-V against RPA+rSE": {"on_each_member's_sign": {"agree": 2, "disagree": 0}, "on_each_pair's_order": {"agree": 0, "disagree": 0, "too_close_to_tell": 1}, "mean_difference": -0.03, "mean_absolute_difference_as_percent_of_the_mean_size": 4.7, "mean_absolute_difference_in_changes_between_members_as_percent_of_their_mean_size": null}}}]}